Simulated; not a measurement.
{"title": "P dissolved in MoSi₂, between its sites and at its vacancies", "series": ["Light impurities in MoSi₂, at Mo vacancies", "Light impurities in MoSi₂, at Si vacancies", "Light impurities in MoSi₂, between the sites", "P in silicides, at vacancies", "P in silicides, between the sites"], "method": "Plane-wave PAW DFT in VASP 6.6.1, in a neutral periodic cell of the ideal crystal, of fixed size, with no spin–orbit coupling. The supercells have no spin, though PBEsol tested the guest's main structures for a moment. The learned potentials PET-OMat-S 1.0 and PET-MAD-S 1.6 proposed structures and shaped the optimiser's steps, and give none of the values. r²SCAN relaxed them with quicker settings: a coarse 2×2×2 k-mesh, a smearing of 0.2 eV, a cutoff of 400 eV, and softer PAW datasets, some with fewer semicore shells. Those also gave the guest's force constants, by central differences with the host held still. Its final energies are single points at 500 eV, with the recommended or harder datasets, on a 4×4×4 mesh in the coarse mesh's density (Harris's energy), extrapolated from a smearing of 0.1 eV to none. For those each structure was given any symmetry that it had within 0.1 Å, and stretched to those datasets' lattice, which was relaxed at 800 eV. r²SCAN+rVV10, PBEsol and RPBE gave single points at those structures on the coarse mesh, stretched to each one's own lattice (for r²SCAN+rVV10 only to first order, by the pressure), and take r²SCAN's correction for the mesh and its force constants. Each relaxed its own gases and elements.", "search": "Each potential relaxed the guest from starts all over the crystal and within 2.8 Å of each vacancy, and shook the lowest forms. Forms with a neighbour of another element in the vacancy, and the guest at that neighbour's site, were also sought. r²SCAN screened the unlike low ones by single points, and relaxed the likeliest. A lower form can be missed, and the guest meets no other defect or guest. Twenty random cases were searched again, harder and from another seed but with the same potentials. They gave no lower interstitial, and one trap that was 0.04 eV lower. ", "definitions": "A solution energy is that of putting one guest atom in the crystal, in the lowest form found, and is positive where that costs energy. It's static unless it has the zero-point energies, of the guest and the gas alone. At a vacancy the guest may take the empty site or lie beside it, and the removed atom joins its own pure element (body-centred cubic Mo; diamond-cubic Si), so those energies are lower in a crystal that is poor in that element, and the sites are not for one equilibrium. A binding energy is that gained when an interstitial guest meets a vacancy that is already there. A solubility is the guests per host atom in equilibrium with 1 bar of each named gas, for an ideal gas and guests that don't meet. Above about −2 it only says how far the guest's activity must fall for the solution to be dilute, and any compound that the guest forms with the host would cap it. Values at a temperature count the guest's own harmonic vibrations and its equivalent places, but not the host's vibrations, expansion, melting or changes of phase, which can be worth a decade or two. A relaxation volume is the defect's swelling of the crystal at a fixed shape: the rise in the cell's pressure times its volume, over the bulk modulus for an even scaling of the perfect crystal. A free crystal's can differ much where the crystal is anisotropic or its atoms shift under pressure, and a small one even in sign. The strain energy is roughly what the even swelling would release, and hasn't been taken off.", "known_errors": "We found no sound measurement for this sort of guest and host, so these values are unchecked. In tests, a still finer mesh moved solution and binding energies by up to 0.07 eV (6%) in eight cases, harder datasets at 600 eV by up to 0.04 eV (1%) in six, and a self-consistent density moved five solution energies by up to 0.03 eV (1%). Seventeen metals' vacancies were within 3% of a second program's. The fine mesh's own correction can be 0.6 eV (20 to 60%), so the other methods, which borrow it, aren't wholly independent. The cell's size wasn't tested. Relaxation volumes come from the coarse mesh, and were up to 12% off for five interstitials, and probably about 20% for copper's vacancy, though one doubtful test gave 50%.", "doubts": ["Some of these results are doubtful; see the notes after them."], "host": {"name": "MoSi₂", "structure": "tetragonal MoSi₂ type", "space_group": "I4/mmm (139)", "r²SCAN lattice constants, Å": [3.204, 3.204, 7.823], "r²SCAN bulk modulus, under a uniform stretch with no relaxation, GPa": 222, "supercell": "192 sites, about 15 Å or more from their images", "formation energy, eV per atom": {"r²SCAN": -0.46, "r²SCAN+rVV10": -0.49, "PBEsol": -0.6, "RPBE": -0.47}, "r²SCAN mean Bader charges, e": {"Mo": 0.13, "Si": -0.07}}, "forms": {"as an interstitial": {"solution energy, eV": {"from P₂ gas": {"static": {"r²SCAN": 4.75, "r²SCAN+rVV10": 4.59, "PBEsol": 4.25, "RPBE": 4.7}, "with zero-point energies": {"r²SCAN": 4.8, "r²SCAN+rVV10": 4.64, "PBEsol": 4.3, "RPBE": 4.75}}, "from PH₃, leaving H₂": {"static": {"r²SCAN": 5.72, "r²SCAN+rVV10": 5.57, "PBEsol": 5.32, "RPBE": 5.5}, "with zero-point energies": {"r²SCAN": 5.56, "r²SCAN+rVV10": 5.4, "PBEsol": 5.16, "RPBE": 5.35}}}, "agreement": "r²SCAN, r²SCAN+rVV10, PBEsol and RPBE put the static solution energy from P₂ gas from 4.25 to 4.75 eV, a spread of 11% of r²SCAN's value.", "log₁₀ of the solubility in this form": {"under P₂": {"100 °C": {"r²SCAN": -69.4, "r²SCAN+rVV10": -67.3, "PBEsol": -62.9, "RPBE": -68.9}, "400 °C": {"r²SCAN": -40.4, "r²SCAN+rVV10": -39.3, "PBEsol": -37.0, "RPBE": -40.2}, "800 °C": {"r²SCAN": -27.0, "r²SCAN+rVV10": -26.3, "PBEsol": -24.8, "RPBE": -26.8}}, "under PH₃ and H₂": {"100 °C": {"r²SCAN": -75.7, "r²SCAN+rVV10": -73.7, "PBEsol": -70.6, "RPBE": -73.0}, "400 °C": {"r²SCAN": -41.5, "r²SCAN+rVV10": -40.4, "PBEsol": -38.8, "RPBE": -40.1}, "800 °C": {"r²SCAN": -25.5, "r²SCAN+rVV10": -24.8, "PBEsol": -23.9, "RPBE": -24.6}}}, "r²SCAN's lowest form": {"form": "The guest lies 1.73 Å from the nearest site, which is one of Si.", "guest's nearest atoms' distances, Å": {"Si": [2.18, 2.18, 2.18, 2.18], "Mo": [2.51, 2.51, 2.51, 2.51]}, "guest's Bader charge, e": -2.2, "guest's Bader volume, Å³": 16.5, "quanta of the guest's vibrations, meV": [42, 55, 55], "relaxation volume, Å³": 17.2, "strain energy of the fixed cell, eV": 0.08, "atoms around the guest (x y z from it, Å)": "Si 0.00 -2.07 -0.69; Si -2.07 0.00 0.69; Si 0.00 2.07 -0.69; Si 2.07 0.00 0.69; Mo 0.00 1.62 1.92; Mo 1.62 0.00 -1.92; Mo -1.62 0.00 -1.92; Mo 0.00 -1.62 1.92"}, "other low forms": [{"static energy over that form, eV": {"r²SCAN": 0.03, "r²SCAN+rVV10": 0.04, "PBEsol": 0.1, "RPBE": 0.06}, "in r²SCAN": {"form": "The guest lies 0.73 Å from the nearest site, which is one of Si. Site with no atom of its own within 0.7 Å: Si (0.7 Å from the guest). An atom of Si (2.1 Å from the guest) lies off the sites, or shares one.", "guest's nearest atoms' distances, Å": {"Si": [2.08, 2.32, 2.32, 2.64], "Mo": [2.35, 2.35, 2.53]}, "guest's Bader charge, e": -1.45, "guest's Bader volume, Å³": 15.0, "quanta of the guest's vibrations, meV": [41, 48, 62], "relaxation volume, Å³": 18.8, "strain energy of the fixed cell, eV": 0.1, "atoms around the guest (x y z from it, Å)": "Si 0.00 2.06 0.28; Si 1.70 -0.98 1.23; Si -1.70 -0.98 1.23; Mo 1.61 -0.91 -1.45; Mo -1.61 -0.91 -1.45; Mo 0.00 0.63 2.45; Si 0.00 -2.63 -0.15; Si 0.00 0.75 -2.73; Mo 1.66 2.37 -1.49; Mo -1.66 2.37 -1.49; Si -1.98 2.34 1.23; Si 1.98 2.34 1.23; Si -3.24 0.68 -0.19; Si 3.24 0.68 -0.19"}}]}, "at the Mo vacancy": {"lone vacancy's formation energy, eV": {"r²SCAN": 4.01, "r²SCAN+rVV10": 4.09, "PBEsol": 3.86, "RPBE": 3.62}, "solution energy, with the making of the vacancy, eV": {"from P₂ gas": {"static": {"r²SCAN": 4.93, "r²SCAN+rVV10": 4.77, "PBEsol": 4.14, "RPBE": 4.57}, "with zero-point energies": {"r²SCAN": 4.96, "r²SCAN+rVV10": 4.8, "PBEsol": 4.17, "RPBE": 4.61}}, "from PH₃, leaving H₂": {"static": {"r²SCAN": 5.91, "r²SCAN+rVV10": 5.75, "PBEsol": 5.21, "RPBE": 5.38}, "with zero-point energies": {"r²SCAN": 5.72, "r²SCAN+rVV10": 5.57, "PBEsol": 5.03, "RPBE": 5.21}}}, "binding energy, eV": {"static": {"r²SCAN": 3.82, "r²SCAN+rVV10": 3.91, "PBEsol": 3.97, "RPBE": 3.74}, "with zero-point energies": {"r²SCAN": 3.85, "r²SCAN+rVV10": 3.93, "PBEsol": 3.99, "RPBE": 3.76}}, "agreement": "r²SCAN, r²SCAN+rVV10, PBEsol and RPBE put the static binding energy from 3.74 to 3.97 eV, a spread of 6% of r²SCAN's value.", "log₁₀ of the vacancies per host atom that would trap half of the guests": {"100 °C": {"r²SCAN": -52.8, "r²SCAN+rVV10": -54.0, "PBEsol": -55.1, "RPBE": -51.9}, "400 °C": {"r²SCAN": -29.6, "r²SCAN+rVV10": -30.3, "PBEsol": -31.0, "RPBE": -29.1}, "800 °C": {"r²SCAN": -18.9, "r²SCAN+rVV10": -19.3, "PBEsol": -19.8, "RPBE": -18.6}}, "in r²SCAN": {"form": "The guest lies 0.74 Å from the nearest site, which is one of Mo. Site with no atom of its own within 0.7 Å: Mo (0.7 Å from the guest).", "guest's nearest atoms' distances, Å": {"Si": [2.26, 2.26, 2.3, 2.7, 2.7, 2.85, 2.85], "Mo": [2.66]}, "guest's Bader charge, e": -1.37, "guest's Bader volume, Å³": 17.3, "quanta of the guest's vibrations, meV": [34, 35, 41], "relaxation volume, Å³": 6.7, "strain energy of the fixed cell, eV": 0.01, "atoms around the guest (x y z from it, Å)": "Si -1.12 1.76 0.87; Si -1.12 -1.76 0.87; Si 0.45 0.00 2.25; Mo -2.61 0.00 -0.49; Si -1.06 -1.68 -1.83; Si -1.06 1.68 -1.83; Si 2.20 -1.65 0.73; Si 2.20 1.65 0.73; Si 2.10 1.56 -1.78; Si 2.10 -1.56 -1.78; Si 0.58 0.00 -3.13; Mo 0.55 3.24 -0.52; Mo 0.55 -3.24 -0.52; Si -2.69 0.00 2.14"}}, "at the Si vacancy": {"lone vacancy's formation energy, eV": {"r²SCAN": 2.37, "r²SCAN+rVV10": 2.5, "PBEsol": 2.59, "RPBE": 2.14}, "solution energy, with the making of the vacancy, eV": {"from P₂ gas": {"static": {"r²SCAN": -0.67, "r²SCAN+rVV10": -0.84, "PBEsol": -0.92, "RPBE": -0.34}, "with zero-point energies": {"r²SCAN": -0.64, "r²SCAN+rVV10": -0.81, "PBEsol": -0.89, "RPBE": -0.31}}, "from PH₃, leaving H₂": {"static": {"r²SCAN": 0.31, "r²SCAN+rVV10": 0.14, "PBEsol": 0.15, "RPBE": 0.46}, "with zero-point energies": {"r²SCAN": 0.12, "r²SCAN+rVV10": -0.05, "PBEsol": -0.03, "RPBE": 0.29}}}, "binding energy, eV": {"static": {"r²SCAN": 7.79, "r²SCAN+rVV10": 7.93, "PBEsol": 7.76, "RPBE": 7.18}, "with zero-point energies": {"r²SCAN": 7.81, "r²SCAN+rVV10": 7.95, "PBEsol": 7.78, "RPBE": 7.2}}, "agreement": "r²SCAN, r²SCAN+rVV10, PBEsol and RPBE put the static binding energy from 7.18 to 7.93 eV, a spread of 10% of r²SCAN's value.", "log₁₀ of the vacancies per host atom that would trap half of the guests": {"100 °C": {"r²SCAN": -105.4, "r²SCAN+rVV10": -107.4, "PBEsol": -105.3, "RPBE": -97.3}, "400 °C": {"r²SCAN": -58.3, "r²SCAN+rVV10": -59.5, "PBEsol": -58.4, "RPBE": -53.9}, "800 °C": {"r²SCAN": -36.5, "r²SCAN+rVV10": -37.2, "PBEsol": -36.6, "RPBE": -33.7}}, "in r²SCAN": {"form": "The guest is on a site of Si, 0.04 Å from its centre.", "guest's nearest atoms' distances, Å": {"Mo": [2.55, 2.55, 2.55, 2.55, 2.63], "Si": [2.59, 2.67, 2.67, 2.67, 2.67, 3.22, 3.22, 3.22, 3.22]}, "guest's Bader charge, e": -0.74, "guest's Bader volume, Å³": 14.6, "quanta of the guest's vibrations, meV": [37, 37, 40], "relaxation volume, Å³": -0.7, "strain energy of the fixed cell, eV": 0.0, "atoms around the guest (x y z from it, Å)": "Mo 1.58 -1.58 -1.23; Mo -1.58 -1.58 -1.23; Mo 1.58 1.58 -1.23; Mo -1.58 1.58 -1.23; Si 0.00 0.00 -2.59; Mo 0.00 0.00 2.63; Si -1.62 1.62 1.38; Si 1.62 -1.62 1.38; Si -1.62 -1.62 1.38; Si 1.62 1.62 1.38; Si -3.22 0.00 0.04; Si 0.00 3.22 0.04; Si 3.22 0.00 0.04; Si 0.00 -3.22 0.04"}}}, "notes_on_the_results": {"doubts": ["Vacancies' energies converge slowly with the cell's size in MoSi₂ and WSi₂. "]}, "run_times": ["a perfect crystal, relaxed in r²SCAN in VASP, 4 runs (1 to 3 atoms): 74 to 603 s each on 32 vCPUs (AMD EPYC, Intel Xeon).", "a perfect crystal, relaxed in PBEsol in VASP, 3 runs (1 to 3 atoms): 35 to 330 s each on 32 vCPUs (AMD EPYC).", "a perfect crystal, relaxed in RPBE in VASP, 3 runs (1 to 3 atoms): 33 to 336 s each on 32 vCPUs (AMD EPYC, Intel Xeon).", "a perfect crystal, relaxed in r²SCAN+rVV10 in VASP, 3 runs (1 to 3 atoms): 50 to 656 s each on 32 vCPUs (AMD EPYC).", "a reference gas, relaxed in r²SCAN in VASP, with its vibrations, 3 runs (2 to 4 atoms): 186 to 377 s each on 16 vCPUs (AMD EPYC).", "a reference gas, relaxed in PBEsol in VASP, with its vibrations, 3 runs (2 to 4 atoms): 65 to 195 s each on 16 vCPUs (AMD EPYC, Intel Xeon).", "a reference gas, relaxed in RPBE in VASP, with its vibrations, 3 runs (2 to 4 atoms): 90 to 153 s each on 16 vCPUs (AMD EPYC).", "a reference gas, relaxed in r²SCAN+rVV10 in VASP, with its vibrations, 3 runs (2 to 4 atoms): 446 to 859 s each on 16 vCPUs (AMD EPYC).", "single points in r²SCAN and r²SCAN+rVV10 in VASP, with Bader charges by critic2, and r²SCAN's levels on the fine mesh, 10 runs (191 to 193 atoms): 5,466 to 14,544 s each on 32 vCPUs (AMD EPYC, Intel Xeon).", "a PBEsol single point in VASP, on the coarse mesh, 10 runs (191 to 193 atoms): 1,407 to 3,229 s each on 16 vCPUs (AMD EPYC, Intel Xeon).", "a RPBE single point in VASP, on the coarse mesh, 10 runs (191 to 193 atoms): 1,676 to 2,709 s each on 16 vCPUs (AMD EPYC, Intel Xeon).", "a search for forms and paths with the learned potential PET-OMat-S 1.0, which only proposes structures (193 atoms): 1,111 s on 8 vCPUs (AMD EPYC).", "a search for forms and paths with the learned potential PET-MAD-S 1.6, which only proposes structures (193 atoms): 1,190 s on 8 vCPUs (AMD EPYC).", "the choice of the next runs, with any further paths from the learned potential PET-OMat-S 1.0, 4 runs: 1 to 235 s each on 4 vCPUs (AMD EPYC, Intel Xeon).", "a r²SCAN single point in VASP, to screen a proposed structure, 24 runs (191 to 193 atoms): 1,326 to 3,395 s each on 16 vCPUs (AMD EPYC, Intel Xeon).", "a r²SCAN relaxation in VASP, with the guest's force constants, 5 runs (192 to 193 atoms): 3,806 to 11,882 s each on 32 vCPUs (AMD EPYC, Intel Xeon).", "a r²SCAN search for a saddle in VASP, with the guest's force constants and a descent to its ends, 3 runs (193 atoms): 19,169 to 25,756 s each on 32 vCPUs (AMD EPYC).", "PBEsol single points in VASP, with and without spin, 4 runs (192 to 193 atoms): 4,144 to 6,694 s each on 16 vCPUs (AMD EPYC, Intel Xeon).", "a search for single sites' forms with the learned potential PET-MAD-S 1.6, which only proposes structures, 2 runs (191 atoms): 573 to 1,244 s each on 4 vCPUs (AMD EPYC).", "a search for single sites' forms with the learned potential PET-OMat-S 1.0, which only proposes structures, 2 runs (191 atoms): 472 to 857 s each on 4 vCPUs (AMD EPYC).", "a r²SCAN relaxation in VASP, 2 runs (191 atoms): 2,771 to 3,642 s each on 32 vCPUs (Intel Xeon).", "a search for the guest's forms at a vacancy with the learned potential PET-OMat-S 1.0, which only proposes structures, 4 runs (192 atoms): 99 to 251 s each on 8 vCPUs (AMD EPYC, Intel Xeon).", "a search for the guest's forms at a vacancy with the learned potential PET-MAD-S 1.6, which only proposes structures, 2 runs (192 atoms): 186 to 484 s each on 8 vCPUs (AMD EPYC, Intel Xeon)."]}